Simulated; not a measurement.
{"material": "P-4m2 AlInAs₂(100) [zincblende (110)] on Pna2₁ CdP₂(100)", "family": "junctions of semiconductors and insulators", "design": {"substrate": "CdP2", "film": "AlInAs2", "fit": 1}, "method": "One abrupt interface between two stoichiometric slabs in vacuum, at 0 K, with the film strained to the substrate. Indices are on the axes of each space group's standard setting. Each crystal was relaxed beforehand in r²SCAN+rVV10 in VASP. The learned potential PET-MAD ranked its faces and endings, and with D3 chose the arrangement, and but for magnetic metals and some other magnets set the film's thinning and inner displacements and each slab's far face, which DFT holds as they are. r²SCAN+rVV10 in our DFT code (PAW, 480 eV, dipole correction) relaxed up to 6 Å on each side of the interface, and the same atoms of each slab alone, for up to three pairs of endings. The values are those of the pair with the highest work of separation less the cost of its two cuts, which is the potential's less what the bare slabs gain in DFT. Band edges are those of the unstrained bulk crystals in HSE06, plus any spin–orbit shift from r²SCAN in VASP, lined up by the atoms' potentials in each slab's middle, and followed to the interface along any field there.", "check_against_measurements": {"summary": "The valence offsets were compared with published measurements on 103 pairs, whatever face was measured, and the conduction offsets on 40, many of them derived from measured gaps. They were 0.91 and 0.93 eV off (root mean square). Half of the valence offsets were within 0.38 eV, but 19 missed by over 1 eV, and the worst by 3.9 eV. Sorted afterwards, those with a face that is said to be made neutral by a partly filled plane, or with a warning of a field, did no better than predicting no change, and those with a gap of over 6 eV were about 1.2 eV off. The work and the dipole are unchecked. About a fifth of the library was added after this comparison: most of its magnets, ordered alloys and semimetals, every crystal of over 24 atoms, and those with Pr, Nd or a noble gas.", "properties": {"valence offset": {"bar": "missed, with a mean error in a change of 0.92 eV, against a bar of 0.35 and 1.76 for predicting no change", "least_change_taken_as_resolved": "0.95 eV"}, "conduction offset": {"bar": "missed, with a mean error in a change of 0.70 eV, against a bar of 0.35 and 1.42 for predicting no change", "least_change_taken_as_resolved": "0.95 eV"}}}, "warnings": ["Under this face, AlInAs₂'s ordered cell has planes with unlike shares of In and Al, where a random alloy's are alike. So its bare levels and the values belong to this ordering and ending, and needn't be the alloy's.", "AlInAs₂ is a small ordered cell, which stands for a crystal whose mixed atoms are usually disordered. Its gap and band edges may differ from a random one's by a few tenths of an eV.", "Nothing tests how far the two crystals would react in time, or whether this interface could be grown. Other faces, endings or oxygen contents can give very different values."], "caution": "Some of these results are doubtful; see the notes after them.", "substrate": {"formula": "CdP2", "space_group": "Pna2_1", "lattice_lengths_A": [9.919, 5.402, 5.17], "face": "(100)", "cells_in_the_ending": 1, "outer_planes_before_relaxing": "Cd, P at 0.3 Å, P₂ at 1.5 Å, P at 2.7 Å", "on_the_relaxed_bare_face": "each element's outermost atom lies at a depth of 0.0 Å for P and 0.3 Å for Cd", "hse06_gap_eV": 2.12, "r2scan_rvv10_gap_without_spin_orbit_coupling_eV": 1.6, "spin_orbit_coupling_included": true, "bare_ionisation_energy_eV": 5.06, "bare_electron_affinity_eV": 2.94}, "film": {"formula": "AlInAs2", "space_group": "P-4m2", "lattice_lengths_A": [4.14, 4.14, 5.898], "face": "(100)", "cells_in_the_ending": 1, "outer_planes_before_relaxing": "InAs, AlAs at 2.1 Å", "on_the_relaxed_bare_face": "each element's outermost atom lies at a depth of 0.0 Å for As, 0.7 Å for In and 2.2 Å for Al", "note": "The lattice lengths are the unstrained crystal's, and the bare levels the strained film's.", "hse06_gap_eV": 1.4, "r2scan_rvv10_gap_without_spin_orbit_coupling_eV": 1.22, "spin_orbit_coupling_included": true, "bare_ionisation_energy_eV": 5.23, "bare_electron_affinity_eV": 3.83}, "fit": "6 cells of AlInAs₂(100) on 5 of CdP₂(100), with [001] along [012], in 139.7 Å² and 264 atoms; the film is strained by −0.2% and −4.5% in the plane and +1.6% along its normal", "values": {"valence_offset_eV": 0.25, "conduction_offset_eV": -0.47, "work_of_separation_J_per_m2": 0.51, "shortest_distance_across_A": 2.42, "interface_dipole_eV": 0.42, "alignment": "straddling (type I), with the lower conduction edge in AlInAs₂ and the higher valence edge in AlInAs₂"}, "standard_errors": {"work_of_separation_J_per_m2": 0.02, "valence_offset_eV": 0.05, "conduction_offset_eV": 0.05, "interface_dipole_eV": 0.02}, "definitions": {"valence_offset_eV": "The film's valence edge less the substrate's.", "conduction_offset_eV": "The film's conduction edge less the substrate's.", "work_of_separation_J_per_m2": "The energy to part the interface into two relaxed slabs, with the film still strained.", "shortest_distance_across_A": "The shortest distance between an atom of the substrate and one of the film.", "interface_dipole_eV": "How far joining raises the film's levels against the substrate's, from where a common vacuum level puts them.", "standard_errors": "Rough allowances for tied endings, a field in a slab, charge in r²SCAN's bands or a semimetal's gap on the k-mesh. They aren't statistical, and leave out the method's own error."}, "search": ["the learned potential PET-MAD, with D3's dispersion, relaxed 32 placings of 2 pairs of endings, and has a work of separation of 0.56 J/m² for this one", "CdP₂ ends, before relaxing and in one cell of its face, in Cd, P at 0.3 Å, P₂ at 1.5 Å, P at 2.7 Å", "AlInAs₂ ends, before relaxing and in one cell of its face, in InAs, AlAs at 2.1 Å", "AlInAs₂'s indices are on its ordered cell's axes, and its (100) is the (110) face of its parent zincblende"], "other_endings": ["in the same DFT with AlInAs₂ ending in AlAs, InAs at 2.1 Å, which ranks 0.05 J/m² behind: valence offset +0.16 eV, conduction offset −0.56 eV, dipole +0.45 eV and work of separation 0.47 J/m², with a bare ionisation energy of 5.36 eV for AlInAs₂ and As–P nearest across (its joined cell's furthest atom, of Al, moved 0.67 Å)", "another pair of endings ties with the first, in this ranking or in the potential's alone, so its values could have come first"], "bonding": "shortest distance across 2.42 Å (As–P, the film's atom first); contacts within 1.17 times their covalent radii and 0.7 Å of both atoms' shortest: As–P 0.7 per nm² at 2.42 Å, In–P 1.4 per nm² at 2.62–2.71 Å, As–Cd 2.9 per nm² at 2.63–2.70 Å, In–Cd 0.7 per nm² at 2.65 Å", "structure": {"cell_A": [[-10.34, 5.402, 0.0], [-5.17, -10.805, 0.0], [0.0, 0.0, 57.6]], "symbols": "Cd P P P P Cd Cd P P P P Cd Cd P P P P Cd Cd P P P P Cd Cd P P P P Cd Cd P P P P Cd Cd P P P P Cd Cd P P P P Cd Cd P P P P Cd Cd P P P P Cd Cd P P P P Cd Cd P P P P Cd Cd P P P P Cd Cd P P P P Cd Cd P P P P Cd Cd P P P P Cd Cd P P P P Cd Cd P P P P Cd Cd P P P P Cd Cd P P P P Cd Al As In As Al As In As Al As In As Al As In As Al As In As Al As In As Al As In As Al As In As Al As In As Al As In As Al As In As Al As In As Al As In As Al As In As Al As In As Al As In As Al As In As Al As In As Al As In As Al As In As Al As In As Al As In As Al As In As Al As In As Al As In As Al As In As Al As In As Al As In As Al As In As Al As In As Al As In As Al As In As Al As In As Al As In As Al As In As Al As In As", "substrate_atoms": 120, "positions_from_the_learned_potential_A": [[-7.55, -4.76, 7.43], [-5.82, -2.9, 7.15], [-6.93, -1.56, 8.44], [-9.63, -3.91, 8.59], [-8.55, -2.39, 9.7], [-10.33, -0.56, 10.04], [-7.75, -3.24, 11.93], [-5.96, -5.08, 12.27], [-6.98, -1.23, 13.39], [-9.57, -4.18, 13.52], [-8.55, -0.32, 14.64], [-10.34, -2.16, 14.97], [-7.75, -4.86, 16.89], [-5.96, -3.02, 17.23], [-6.98, -1.48, 18.35], [-9.57, -3.93, 18.47], [-8.55, -2.38, 19.6], [-10.34, -0.54, 19.93], [-7.71, -3.25, 21.87], [-5.93, -5.12, 22.29], [-6.89, -1.3, 23.35], [-9.68, -4.07, 23.35], [-8.36, -0.29, 24.65], [-10.28, -2.07, 24.92], [-7.55, 0.64, 7.43], [-5.82, 2.5, 7.15], [-12.1, -6.96, 8.44], [-9.63, 1.5, 8.59], [-8.55, 3.02, 9.7], [-10.33, 4.85, 10.04], [-7.75, 2.16, 11.93], [-5.96, 0.32, 12.27], [-12.15, -6.63, 13.39], [-9.57, 1.23, 13.52], [-13.72, -5.72, 14.64], [-10.34, 3.24, 14.97], [-7.75, 0.54, 16.89], [-5.96, 2.38, 17.23], [-12.15, -6.88, 18.35], [-9.57, 1.48, 18.47], [-8.55, 3.02, 19.6], [-10.34, 4.86, 19.93], [-7.66, 2.04, 21.75], [-5.89, 0.23, 22.18], [-12.32, -6.46, 23.09], [-9.41, 1.03, 23.29], [-13.82, -5.82, 24.54], [-10.32, 2.99, 24.53], [-2.38, -4.76, 7.43], [-10.99, 2.5, 7.15], [-1.76, -1.56, 8.44], [-4.46, -3.91, 8.59], [-3.38, -2.39, 9.7], [-5.16, -0.56, 10.04], [-2.58, -3.24, 11.93], [-11.13, 0.32, 12.27], [-1.81, -1.23, 13.39], [-4.4, -4.18, 13.52], [-3.38, -0.32, 14.64], [-5.17, -2.16, 14.97], [-2.58, -4.86, 16.89], [-11.13, 2.38, 17.23], [-1.81, -1.48, 18.35], [-4.4, -3.93, 18.47], [-3.38, -2.38, 19.6], [-5.17, -0.54, 19.93], [-2.55, -3.28, 21.8], [-11.15, 0.27, 22.15], [-1.77, -1.21, 23.15], [-4.33, -4.11, 23.47], [-3.06, -0.2, 24.55], [-4.94, -2.05, 24.9], [-2.38, 0.64, 7.43], [-5.82, -8.31, 7.15], [-6.93, -6.96, 8.44], [-4.46, 1.5, 8.59], [-8.55, -7.79, 9.7], [-10.33, -5.96, 10.04], [-7.75, -8.64, 11.93], [-0.79, 0.32, 12.27], [-6.98, -6.63, 13.39], [-4.4, 1.23, 13.52], [-8.55, -5.72, 14.64], [-10.34, -7.56, 14.97], [-2.58, 0.54, 16.89], [-5.96, -8.42, 17.23], [-6.98, -6.88, 18.35], [-4.4, 1.48, 18.47], [-8.55, -7.79, 19.6], [-10.34, -5.94, 19.93], [-7.65, -8.62, 21.8], [-5.83, -10.45, 22.14], [-7.1, -6.59, 23.38], [-4.24, 1.14, 23.32], [-8.91, -5.77, 24.37], [-10.62, -7.7, 24.49], [-12.72, -4.76, 7.43], [-10.99, -2.9, 7.15], [-12.1, -1.56, 8.44], [-4.46, -9.31, 8.59], [-13.72, -2.39, 9.7], [-5.16, -5.96, 10.04], [-12.92, -3.24, 11.93], [-11.13, -5.08, 12.27], [-12.15, -1.23, 13.39], [-14.74, -4.18, 13.52], [-3.38, -5.72, 14.64], [-5.17, -7.56, 14.97], [-12.92, -4.86, 16.89], [-11.13, -3.02, 17.23], [-12.15, -1.48, 18.35], [-14.74, -3.93, 18.47], [-13.72, -2.38, 19.6], [-5.17, -5.94, 19.93], [-13.13, -3.03, 22.0], [-11.3, -4.87, 22.06], [-12.18, -1.12, 23.42], [-14.87, -4.09, 23.63], [-3.32, -5.53, 24.73], [-6.19, -8.08, 25.29], [-3.38, -1.6, 49.67], [-1.52, -0.29, 50.45], [-10.69, 4.44, 48.17], [-4.9, -0.79, 47.97], [-3.74, -1.42, 45.9], [-1.63, -0.24, 45.97], [-10.66, 4.42, 43.83], [-4.88, -0.8, 43.83], [-3.75, -1.41, 41.73], [-1.66, -0.22, 41.73], [-10.66, 4.42, 39.63], [-4.88, -0.8, 39.63], [-3.75, -1.41, 37.53], [-1.66, -0.22, 37.53], [-10.66, 4.42, 35.42], [-4.88, -0.8, 35.42], [-3.75, -1.41, 33.32], [-1.66, -0.22, 33.32], [-10.62, 4.42, 31.27], [-4.9, -0.8, 31.25], [-3.78, -1.44, 29.17], [-1.74, -0.14, 29.27], [-10.47, 4.35, 27.56], [-5.02, -0.78, 27.22], [-8.55, 1.1, 49.67], [-6.69, 2.42, 50.45], [-5.52, 1.74, 48.17], [-10.07, 1.91, 47.97], [-8.91, 1.28, 45.9], [-6.8, 2.47, 45.97], [-5.49, 1.72, 43.83], [-10.05, 1.9, 43.83], [-8.92, 1.29, 41.73], [-6.83, 2.48, 41.73], [-5.49, 1.72, 39.63], [-10.05, 1.9, 39.63], [-8.92, 1.29, 37.53], [-6.83, 2.48, 37.53], [-5.49, 1.72, 35.42], [-10.05, 1.9, 35.42], [-8.92, 1.29, 33.32], [-6.83, 2.48, 33.32], [-5.5, 1.73, 31.19], [-10.06, 1.89, 31.24], [-8.98, 1.34, 29.11], [-6.82, 2.42, 29.04], [-5.58, 1.73, 26.8], [-10.07, 1.89, 26.96], [-5.1, -5.2, 49.67], [-3.25, -3.89, 50.45], [-12.42, 0.84, 48.17], [-6.62, -4.39, 47.97], [-5.46, -5.02, 45.9], [-3.35, -3.84, 45.97], [-12.38, 0.82, 43.83], [-6.6, -4.4, 43.83], [-5.48, -5.01, 41.73], [-3.38, -3.82, 41.73], [-12.38, 0.82, 39.63], [-6.6, -4.4, 39.63], [-5.48, -5.01, 37.53], [-3.38, -3.82, 37.53], [-12.38, 0.82, 35.42], [-6.6, -4.4, 35.42], [-5.48, -5.01, 33.32], [-3.38, -3.82, 33.32], [-12.4, 0.81, 31.19], [-6.62, -4.4, 31.23], [-5.47, -4.97, 29.13], [-3.34, -3.83, 29.06], [-12.37, 0.69, 26.94], [-6.28, -4.41, 26.89], [-10.27, -2.5, 49.67], [-8.42, -1.19, 50.45], [-7.25, -1.86, 48.17], [-11.79, -1.69, 47.97], [-10.63, -2.32, 45.9], [-8.52, -1.14, 45.97], [-7.21, -1.88, 43.83], [-11.77, -1.7, 43.83], [-10.65, -2.31, 41.73], [-8.55, -1.12, 41.73], [-7.21, -1.88, 39.63], [-11.77, -1.7, 39.63], [-10.65, -2.31, 37.53], [-8.55, -1.12, 37.53], [-7.21, -1.88, 35.42], [-11.77, -1.7, 35.42], [-10.65, -2.31, 33.32], [-8.55, -1.12, 33.32], [-7.23, -1.88, 31.25], [-11.81, -1.73, 31.28], [-10.75, -2.44, 29.21], [-8.75, -1.09, 29.24], [-7.15, -2.11, 27.57], [-11.71, -1.83, 27.11], [-6.83, -8.8, 49.67], [-4.97, -7.49, 50.45], [-14.14, -2.76, 48.17], [-8.35, -7.99, 47.97], [-7.18, -8.63, 45.9], [-5.07, -7.44, 45.97], [-14.11, -2.78, 43.83], [-8.33, -8.0, 43.83], [-7.2, -8.61, 41.73], [-5.1, -7.43, 41.73], [-14.11, -2.78, 39.63], [-8.33, -8.0, 39.63], [-7.2, -8.61, 37.53], [-5.1, -7.43, 37.53], [-14.11, -2.78, 35.42], [-8.33, -8.0, 35.42], [-7.2, -8.61, 33.32], [-5.1, -7.43, 33.32], [-14.13, -2.82, 31.22], [-8.34, -7.98, 31.26], [-7.15, -8.51, 29.19], [-5.02, -7.38, 29.12], [-3.84, -7.92, 26.76], [-8.19, -8.21, 27.06], [-12.0, -6.1, 49.67], [-10.14, -4.79, 50.45], [-8.97, -5.46, 48.17], [-13.52, -5.29, 47.97], [-12.35, -5.92, 45.9], [-10.24, -4.74, 45.97], [-8.94, -5.48, 43.83], [-13.5, -5.3, 43.83], [-12.37, -5.91, 41.73], [-10.27, -4.73, 41.73], [-8.94, -5.48, 39.63], [-13.5, -5.3, 39.63], [-12.37, -5.91, 37.53], [-10.27, -4.73, 37.53], [-8.94, -5.48, 35.42], [-13.5, -5.3, 35.42], [-12.37, -5.91, 33.32], [-10.27, -4.73, 33.32], [-8.97, -5.47, 31.18], [-13.43, -5.33, 31.13], [-12.28, -5.98, 28.98], [-10.17, -4.8, 28.93], [-8.51, -5.66, 26.99], [-13.51, -5.14, 26.83]], "relaxed_positions_A": [[-7.55, -4.76, 7.43], [-5.82, -2.9, 7.15], [-6.93, -1.56, 8.44], [-9.63, -3.91, 8.59], [-8.55, -2.39, 9.7], [-10.33, -0.56, 10.04], [-7.75, -3.24, 11.93], [-5.96, -5.08, 12.27], [-6.98, -1.23, 13.39], [-9.57, -4.18, 13.52], [-8.55, -0.32, 14.64], [-10.34, -2.16, 14.97], [-7.75, -4.86, 16.89], [-5.96, -3.02, 17.23], [-6.98, -1.48, 18.35], [-9.57, -3.93, 18.47], [-8.55, -2.38, 19.6], [-10.34, -0.54, 19.93], [-7.69, -3.3, 21.87], [-5.93, -5.21, 22.36], [-6.89, -1.32, 23.35], [-9.67, -4.13, 23.37], [-8.36, -0.33, 24.67], [-10.23, -2.13, 24.91], [-7.55, 0.64, 7.43], [-5.82, 2.5, 7.15], [-12.1, -6.96, 8.44], [-9.63, 1.5, 8.59], [-8.55, 3.02, 9.7], [-10.33, 4.85, 10.04], [-7.75, 2.16, 11.93], [-5.96, 0.32, 12.27], [-12.15, -6.63, 13.39], [-9.57, 1.23, 13.52], [-13.72, -5.72, 14.64], [-10.34, 3.24, 14.97], [-7.75, 0.54, 16.89], [-5.96, 2.38, 17.23], [-12.15, -6.88, 18.35], [-9.57, 1.48, 18.47], [-8.55, 3.02, 19.6], [-10.34, 4.86, 19.93], [-7.73, 2.0, 21.77], [-5.93, 0.22, 22.16], [-12.37, -6.46, 23.1], [-9.47, 0.99, 23.34], [-13.84, -5.81, 24.57], [-10.34, 3.01, 24.52], [-2.38, -4.76, 7.43], [-10.99, 2.5, 7.15], [-1.76, -1.56, 8.44], [-4.46, -3.91, 8.59], [-3.38, -2.39, 9.7], [-5.16, -0.56, 10.04], [-2.58, -3.24, 11.93], [-11.13, 0.32, 12.27], [-1.81, -1.23, 13.39], [-4.4, -4.18, 13.52], [-3.38, -0.32, 14.64], [-5.17, -2.16, 14.97], [-2.58, -4.86, 16.89], [-11.13, 2.38, 17.23], [-1.81, -1.48, 18.35], [-4.4, -3.93, 18.47], [-3.38, -2.38, 19.6], [-5.17, -0.54, 19.93], [-2.61, -3.33, 21.84], [-11.18, 0.21, 22.2], [-1.77, -1.21, 23.12], [-4.37, -4.18, 23.58], [-3.1, -0.15, 24.46], [-4.94, -2.05, 24.93], [-2.38, 0.64, 7.43], [-5.82, -8.31, 7.15], [-6.93, -6.96, 8.44], [-4.46, 1.5, 8.59], [-8.55, -7.79, 9.7], [-10.33, -5.96, 10.04], [-7.75, -8.64, 11.93], [-0.79, 0.32, 12.27], [-6.98, -6.63, 13.39], [-4.4, 1.23, 13.52], [-8.55, -5.72, 14.64], [-10.34, -7.56, 14.97], [-2.58, 0.54, 16.89], [-5.96, -8.42, 17.23], [-6.98, -6.88, 18.35], [-4.4, 1.48, 18.47], [-8.55, -7.79, 19.6], [-10.34, -5.94, 19.93], [-7.63, -8.61, 21.77], [-5.8, -10.43, 22.16], [-7.11, -6.68, 23.45], [-4.29, 1.2, 23.22], [-8.91, -5.84, 24.41], [-10.7, -7.74, 24.52], [-12.72, -4.76, 7.43], [-10.99, -2.9, 7.15], [-12.1, -1.56, 8.44], [-4.46, -9.31, 8.59], [-13.72, -2.39, 9.7], [-5.16, -5.96, 10.04], [-12.92, -3.24, 11.93], [-11.13, -5.08, 12.27], [-12.15, -1.23, 13.39], [-14.74, -4.18, 13.52], [-3.38, -5.72, 14.64], [-5.17, -7.56, 14.97], [-12.92, -4.86, 16.89], [-11.13, -3.02, 17.23], [-12.15, -1.48, 18.35], [-14.74, -3.93, 18.47], [-13.72, -2.38, 19.6], [-5.17, -5.94, 19.93], [-13.14, -3.05, 22.0], [-11.31, -4.88, 22.08], [-12.21, -1.19, 23.49], [-14.9, -4.07, 23.72], [-3.3, -5.59, 24.85], [-6.69, -8.76, 25.2], [-3.36, -1.55, 49.72], [-1.5, -0.23, 50.5], [-10.67, 4.49, 48.23], [-4.88, -0.74, 48.02], [-3.72, -1.37, 45.95], [-1.61, -0.18, 46.02], [-10.64, 4.48, 43.88], [-4.86, -0.74, 43.88], [-3.73, -1.36, 41.78], [-1.64, -0.17, 41.78], [-10.64, 4.48, 39.68], [-4.86, -0.74, 39.68], [-3.73, -1.36, 37.58], [-1.64, -0.17, 37.58], [-10.64, 4.48, 35.48], [-4.86, -0.74, 35.48], [-3.73, -1.36, 33.37], [-1.64, -0.17, 33.37], [-10.6, 4.47, 31.32], [-4.87, -0.72, 31.31], [-3.81, -1.38, 29.2], [-1.73, -0.11, 29.33], [-10.46, 4.4, 27.61], [-4.99, -0.69, 27.22], [-8.53, 1.16, 49.72], [-6.67, 2.47, 50.5], [-5.5, 1.79, 48.23], [-10.05, 1.96, 48.02], [-8.89, 1.33, 45.95], [-6.78, 2.52, 46.02], [-5.47, 1.78, 43.88], [-10.03, 1.96, 43.88], [-8.9, 1.34, 41.78], [-6.81, 2.53, 41.78], [-5.47, 1.78, 39.68], [-10.03, 1.96, 39.68], [-8.9, 1.34, 37.58], [-6.81, 2.53, 37.58], [-5.47, 1.78, 35.48], [-10.03, 1.96, 35.48], [-8.9, 1.34, 33.37], [-6.81, 2.53, 33.37], [-5.48, 1.81, 31.24], [-10.06, 1.95, 31.31], [-8.96, 1.43, 29.2], [-6.82, 2.53, 29.11], [-5.69, 1.81, 26.85], [-9.97, 1.96, 26.98], [-5.08, -5.15, 49.72], [-3.23, -3.83, 50.5], [-12.4, 0.89, 48.23], [-6.6, -4.34, 48.02], [-5.44, -4.97, 45.95], [-3.33, -3.78, 46.02], [-12.36, 0.88, 43.88], [-6.58, -4.35, 43.88], [-5.46, -4.96, 41.78], [-3.36, -3.77, 41.78], [-12.36, 0.88, 39.68], [-6.58, -4.35, 39.68], [-5.46, -4.96, 37.58], [-3.36, -3.77, 37.58], [-12.36, 0.88, 35.48], [-6.58, -4.35, 35.48], [-5.46, -4.96, 33.37], [-3.36, -3.77, 33.37], [-12.39, 0.88, 31.24], [-6.6, -4.34, 31.27], [-5.48, -4.87, 29.14], [-3.32, -3.77, 29.09], [-12.3, 0.79, 27.0], [-6.29, -4.3, 26.91], [-10.25, -2.45, 49.72], [-8.4, -1.13, 50.5], [-7.23, -1.81, 48.23], [-11.77, -1.64, 48.02], [-10.61, -2.27, 45.95], [-8.5, -1.08, 46.02], [-7.19, -1.83, 43.88], [-11.75, -1.64, 43.88], [-10.63, -2.26, 41.78], [-8.53, -1.07, 41.78], [-7.19, -1.83, 39.68], [-11.75, -1.64, 39.68], [-10.63, -2.26, 37.58], [-8.53, -1.07, 37.58], [-7.19, -1.83, 35.48], [-11.75, -1.64, 35.48], [-10.63, -2.26, 33.37], [-8.53, -1.07, 33.37], [-7.19, -1.82, 31.29], [-11.8, -1.65, 31.33], [-10.69, -2.37, 29.29], [-8.71, -1.0, 29.3], [-7.14, -1.99, 27.58], [-11.56, -1.72, 27.16], [-6.81, -8.75, 49.72], [-4.95, -7.44, 50.5], [-14.12, -2.71, 48.23], [-8.33, -7.94, 48.02], [-7.16, -8.57, 45.95], [-5.05, -7.39, 46.02], [-14.09, -2.73, 43.88], [-8.31, -7.95, 43.88], [-7.18, -8.56, 41.78], [-5.08, -7.37, 41.78], [-14.09, -2.73, 39.68], [-8.31, -7.95, 39.68], [-7.18, -8.56, 37.58], [-5.08, -7.37, 37.58], [-14.09, -2.73, 35.48], [-8.31, -7.95, 35.48], [-7.18, -8.56, 33.37], [-5.08, -7.37, 33.37], [-14.12, -2.72, 31.23], [-8.31, -7.92, 31.31], [-7.12, -8.49, 29.25], [-5.02, -7.3, 29.07], [-3.69, -7.77, 26.83], [-8.27, -8.17, 27.21], [-11.98, -6.05, 49.72], [-10.12, -4.73, 50.5], [-8.95, -5.41, 48.23], [-13.5, -5.24, 48.02], [-12.33, -5.87, 45.95], [-10.22, -4.68, 46.02], [-8.92, -5.43, 43.88], [-13.48, -5.25, 43.88], [-12.35, -5.86, 41.78], [-10.25, -4.67, 41.78], [-8.92, -5.43, 39.68], [-13.48, -5.25, 39.68], [-12.35, -5.86, 37.58], [-10.25, -4.67, 37.58], [-8.92, -5.43, 35.48], [-13.48, -5.25, 35.48], [-12.35, -5.86, 33.37], [-10.25, -4.67, 33.37], [-8.95, -5.41, 31.22], [-13.43, -5.23, 31.18], [-12.26, -5.87, 29.06], [-10.13, -4.73, 28.96], [-8.48, -5.61, 26.99], [-13.54, -5.03, 26.84]], "largest_force_eV_per_A": 0.044}, "notes_on_the_results": {"warnings": ["The joined cell has rearranged, moving an atom of Cd in CdP₂ by 2.0 Å, and another search could end elsewhere."]}, "run_times": ["structure search with the learned potential PET-MAD and D3 (264 atoms): 510 s on 16 vCPUs (AMD EPYC).", "r²SCAN+rVV10 potentials and edges of a bulk crystal in our DFT code, 2 runs (4 to 12 atoms): 4 to 7 s each on 16 vCPUs (AMD EPYC).", "HSE06 band edges of a bulk crystal in our DFT code, 2 runs (4 to 12 atoms): 7 to 13 s each on 16 vCPUs (AMD EPYC).", "r²SCAN+rVV10 relaxation of a slab in our DFT code, 5 runs (120 to 264 atoms): 80 to 2,421 s each on 16 vCPUs (AMD EPYC, Intel Xeon).", "r²SCAN+rVV10 single point of a slab in our DFT code, 5 runs (120 to 264 atoms): 41 to 554 s each on 16 vCPUs (AMD EPYC)."]}